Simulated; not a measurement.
{"material": "P2₁3 RuSi(110) on F-43m GaN(110)", "family": "junctions of semiconductors and insulators", "design": {"substrate": "GaN F-43m", "film": "RuSi", "fit": 1}, "method": "One abrupt interface between two stoichiometric slabs in vacuum, at 0 K, with the film strained to the substrate. Indices are on the axes of each space group's standard setting. Each crystal was relaxed beforehand in r²SCAN+rVV10 in VASP. The learned potential PET-MAD ranked its faces and endings, and with D3 chose the arrangement, and but for magnetic metals and some other magnets set the film's thinning and inner displacements and each slab's far face, which DFT holds as they are. r²SCAN+rVV10 in our DFT code (PAW, 480 eV, dipole correction) relaxed up to 6 Å on each side of the interface, and the same atoms of each slab alone, for up to three pairs of endings. The values are those of the pair with the highest work of separation less the cost of its two cuts, which is the potential's less what the bare slabs gain in DFT. Band edges are those of the unstrained bulk crystals in HSE06, plus any spin–orbit shift from r²SCAN in VASP, lined up by the atoms' potentials in each slab's middle, and followed to the interface along any field there.", "check_against_measurements": {"summary": "The valence offsets were compared with published measurements on 103 pairs, whatever face was measured, and the conduction offsets on 40, many of them derived from measured gaps. They were 0.91 and 0.93 eV off (root mean square). Half of the valence offsets were within 0.38 eV, but 19 missed by over 1 eV, and the worst by 3.9 eV. Sorted afterwards, those with a face that is said to be made neutral by a partly filled plane, or with a warning of a field, did no better than predicting no change, and those with a gap of over 6 eV were about 1.2 eV off. The work and the dipole are unchecked. About a fifth of the library was added after this comparison: most of its magnets, ordered alloys and semimetals, every crystal of over 24 atoms, and those with Pr, Nd or a noble gas.", "properties": {"valence offset": {"bar": "missed, with a mean error in a change of 0.92 eV, against a bar of 0.35 and 1.76 for predicting no change", "least_change_taken_as_resolved": "0.95 eV"}, "conduction offset": {"bar": "missed, with a mean error in a change of 0.70 eV, against a bar of 0.35 and 1.42 for predicting no change", "least_change_taken_as_resolved": "0.95 eV"}}}, "known_limit": "Our DFT code often warns that a k-mesh, which is shifted off Γ, lacks the crystal's symmetry. For 107 bulk crystals with that warning, the HSE06 gaps were within 0.1 eV of VASP's. Its effect on the slabs is untested.", "warnings": ["Nothing tests how far the two crystals would react in time, or whether this interface could be grown. Other faces, endings or oxygen contents can give very different values."], "caution": "Some of these results are doubtful; see the notes after them.", "substrate": {"formula": "GaN", "space_group": "F-43m", "lattice_lengths_A": [4.497, 4.497, 4.497], "face": "(110)", "cells_in_the_ending": 1, "outer_planes_before_relaxing": "GaN, GaN at 1.6 Å", "on_the_relaxed_bare_face": "each element's outermost atom lies at a depth of 0.0 Å for N and 0.2 Å for Ga", "hse06_gap_eV": 3.0, "r2scan_rvv10_gap_without_spin_orbit_coupling_eV": 2.14, "spin_orbit_coupling_included": true, "bare_ionisation_energy_eV": 6.67, "bare_electron_affinity_eV": 3.66}, "film": {"formula": "RuSi", "space_group": "P2_13", "lattice_lengths_A": [4.701, 4.701, 4.701], "face": "(110)", "cells_in_the_ending": 1, "outer_planes_before_relaxing": "Si, RuSi at 0.6 Å, Ru₂ at 1.4 Å, RuSi at 2.2 Å", "on_the_relaxed_bare_face": "each element's outermost atom lies at a depth of 0.0 Å for Si and 0.6 Å for Ru", "note": "The lattice lengths are the unstrained crystal's, and the bare levels the strained film's.", "hse06_gap_eV": 0.7, "r2scan_rvv10_gap_without_spin_orbit_coupling_eV": 0.3, "spin_orbit_coupling_included": true, "bare_ionisation_energy_eV": 5.56, "bare_electron_affinity_eV": 4.86}, "fit": "1 cell of RuSi(110) on 2 of GaN(110), with [001] along [001], in 28.6 Å² and 104 atoms; the film is strained by −4.3% and −4.3% in the plane and +3.8% along its normal", "values": {"valence_offset_eV": 1.91, "conduction_offset_eV": -0.4, "work_of_separation_J_per_m2": 2.81, "shortest_distance_across_A": 1.74, "interface_dipole_eV": 0.8, "alignment": "straddling (type I), with the lower conduction edge in RuSi and the higher valence edge in RuSi"}, "standard_errors": {}, "definitions": {"valence_offset_eV": "The film's valence edge less the substrate's.", "conduction_offset_eV": "The film's conduction edge less the substrate's.", "work_of_separation_J_per_m2": "The energy to part the interface into two relaxed slabs, with the film still strained.", "shortest_distance_across_A": "The shortest distance between an atom of the substrate and one of the film.", "interface_dipole_eV": "How far joining raises the film's levels against the substrate's, from where a common vacuum level puts them."}, "search": ["the learned potential PET-MAD, with D3's dispersion, relaxed 32 placings, and has a work of separation of 3.02 J/m² for this one", "GaN ends, before relaxing and in one cell of its face, in GaN, GaN at 1.6 Å", "RuSi ends, before relaxing and in one cell of its face, in Si, RuSi at 0.6 Å, Ru₂ at 1.4 Å, RuSi at 2.2 Å", "RuSi is chiral, and the search may have laid it in either hand"], "other_endings": [], "bonding": "shortest distance across 1.74 Å (Si–N, the film's atom first); contacts within 1.17 times their covalent radii and 0.7 Å of both atoms' shortest: Si–N 7.0 per nm² at 1.74–1.80 Å, Ru–N 3.5 per nm² at 2.27 Å, Ru–Ga 14.0 per nm² at 2.38–3.08 Å", "structure": {"cell_A": [[0.0, 4.497, 0.0], [-6.359, 0.0, 0.0], [0.0, 0.0, 56.0]], "symbols": "Ga N Ga N Ga N Ga N Ga N Ga N Ga N Ga N Ga N Ga N Ga N Ga N Ga N Ga N Ga N Ga N Ga N Ga N Ga N Ga N Ga N Ga N Ga N Ga N Si Ru Si Ru Ru Ru Si Si Si Ru Si Ru Ru Ru Si Si Si Ru Si Ru Ru Ru Si Si Si Ru Si Ru Ru Ru Si Si Si Ru Si Ru Ru Ru Si Si Si Ru Si Ru Ru Ru Si Si Si Ru Si Ru Ru Ru Si Si", "substrate_atoms": 48, "positions_from_the_learned_potential_A": [[-1.59, 2.47, 7.12], [-6.36, 3.36, 6.89], [-3.18, 0.02, 8.45], [-1.59, 1.12, 8.49], [-1.59, 2.26, 10.1], [-3.18, 3.38, 10.07], [-3.18, 0.0, 11.66], [-1.59, 1.12, 11.66], [-1.59, 2.25, 13.25], [-3.18, 3.37, 13.25], [-0.0, 0.0, 14.84], [-1.59, 1.12, 14.84], [-1.59, 2.25, 16.43], [-0.0, 3.37, 16.43], [-3.18, 0.0, 18.02], [-1.59, 1.12, 18.02], [-1.59, 2.25, 19.6], [-3.18, 3.37, 19.62], [-3.18, 0.0, 21.19], [-1.6, 1.12, 21.2], [-1.61, 2.26, 22.76], [-3.2, 3.41, 22.81], [-3.25, 0.01, 24.46], [-1.86, 1.4, 24.45], [-4.77, 2.47, 7.12], [-3.18, 3.36, 6.89], [-6.36, 0.02, 8.45], [-4.77, 1.12, 8.49], [-4.77, 2.26, 10.1], [-6.36, 3.38, 10.07], [0.0, 0.0, 11.66], [-4.77, 1.12, 11.66], [-4.77, 2.25, 13.25], [0.0, 3.37, 13.25], [-3.18, 0.0, 14.84], [-4.77, 1.12, 14.84], [-4.77, 2.25, 16.43], [-3.18, 3.37, 16.43], [0.0, 0.0, 18.02], [-4.77, 1.12, 18.02], [-4.77, 2.26, 19.59], [-0.0, 3.37, 19.61], [-6.36, 0.01, 21.18], [-4.76, 1.12, 21.17], [-4.75, 2.23, 22.73], [-6.36, 3.32, 22.72], [-6.16, 4.1, 24.42], [-4.9, 1.09, 24.28], [-0.36, 0.07, 49.11], [-0.94, 2.33, 48.58], [-2.85, 3.7, 48.54], [-3.39, 1.42, 47.82], [-5.05, 3.67, 47.64], [-1.18, 0.12, 46.8], [-5.6, 1.48, 46.98], [-1.85, 2.32, 46.26], [-3.5, 0.05, 45.81], [-4.16, 2.34, 45.18], [-6.04, 3.7, 45.21], [-0.28, 1.36, 44.38], [-1.88, 3.61, 44.23], [-4.35, 0.11, 43.44], [-2.45, 1.46, 43.43], [-5.06, 2.3, 42.85], [-0.3, 0.05, 42.35], [-1.0, 2.36, 41.75], [-2.9, 3.7, 41.77], [-3.46, 1.35, 40.94], [-5.06, 3.6, 40.81], [-1.17, 0.11, 39.99], [-5.63, 1.46, 39.98], [-1.88, 2.3, 39.4], [-3.48, 0.05, 38.9], [-4.18, 2.36, 38.3], [-6.08, 3.7, 38.32], [-0.28, 1.35, 37.49], [-1.88, 3.6, 37.36], [-4.35, 0.11, 36.54], [-2.45, 1.46, 36.53], [-5.06, 2.3, 35.95], [-0.3, 0.05, 35.45], [-1.0, 2.36, 34.85], [-2.9, 3.7, 34.87], [-3.46, 1.35, 34.04], [-5.06, 3.6, 33.91], [-1.17, 0.11, 33.09], [-5.63, 1.46, 33.08], [-1.88, 2.3, 32.5], [-3.48, 0.05, 32.0], [-4.18, 2.36, 31.4], [-6.08, 3.7, 31.42], [-0.29, 1.36, 30.58], [-1.89, 3.61, 30.46], [-4.39, 0.08, 29.7], [-2.46, 1.46, 29.63], [-5.04, 2.33, 29.02], [-0.23, 0.12, 28.49], [-0.91, 2.44, 27.96], [-2.9, 3.72, 28.04], [-3.42, 1.44, 27.39], [-5.05, 3.68, 26.88], [-1.26, 0.14, 26.21], [-5.33, 1.5, 25.97], [-2.08, 2.47, 25.8]], "relaxed_positions_A": [[-1.59, 2.47, 7.12], [-6.36, 3.36, 6.89], [-3.18, 0.02, 8.45], [-1.59, 1.12, 8.49], [-1.59, 2.26, 10.1], [-3.18, 3.38, 10.07], [-3.18, 0.0, 11.66], [-1.59, 1.12, 11.66], [-1.59, 2.25, 13.25], [-3.18, 3.37, 13.25], [0.0, 0.0, 14.84], [-1.59, 1.12, 14.84], [-1.59, 2.25, 16.43], [0.0, 3.37, 16.43], [-3.18, 0.0, 18.02], [-1.59, 1.12, 18.02], [-1.59, 2.25, 19.61], [-3.18, 3.37, 19.61], [-3.18, -0.0, 21.21], [-1.6, 1.12, 21.2], [-1.62, 2.26, 22.76], [-3.2, 3.41, 22.82], [-3.25, 0.03, 24.51], [-1.86, 1.4, 24.44], [-4.77, 2.47, 7.12], [-3.18, 3.36, 6.89], [-6.36, 0.02, 8.45], [-4.77, 1.12, 8.49], [-4.77, 2.26, 10.1], [-6.36, 3.38, 10.07], [0.0, 0.0, 11.66], [-4.77, 1.12, 11.66], [-4.77, 2.25, 13.25], [0.0, 3.37, 13.25], [-3.18, 0.0, 14.84], [-4.77, 1.12, 14.84], [-4.77, 2.25, 16.43], [-3.18, 3.37, 16.43], [0.0, 0.0, 18.02], [-4.77, 1.12, 18.02], [-4.77, 2.26, 19.6], [-0.0, 3.38, 19.61], [-6.36, 0.01, 21.2], [-4.76, 1.11, 21.16], [-4.76, 2.22, 22.73], [-6.36, 3.31, 22.71], [-6.15, 4.03, 24.45], [-4.93, 1.07, 24.25], [-0.35, 0.11, 49.15], [-0.93, 2.36, 48.61], [-2.84, 3.74, 48.58], [-3.38, 1.45, 47.85], [-5.04, 3.7, 47.68], [-1.17, 0.16, 46.84], [-5.59, 1.51, 47.02], [-1.84, 2.35, 46.29], [-3.49, 0.09, 45.85], [-4.15, 2.37, 45.21], [-6.03, 3.74, 45.24], [-0.27, 1.4, 44.42], [-1.87, 3.65, 44.27], [-4.34, 0.15, 43.48], [-2.44, 1.49, 43.46], [-5.05, 2.33, 42.89], [-0.29, 0.08, 42.38], [-0.99, 2.39, 41.79], [-2.89, 3.73, 41.8], [-3.45, 1.38, 40.97], [-5.05, 3.63, 40.84], [-1.16, 0.15, 40.03], [-5.62, 1.49, 40.01], [-1.87, 2.33, 39.44], [-3.47, 0.08, 38.93], [-4.17, 2.39, 38.34], [-6.07, 3.73, 38.35], [-0.28, 1.38, 37.52], [-1.87, 3.63, 37.39], [-4.34, 0.15, 36.58], [-2.44, 1.49, 36.56], [-5.05, 2.33, 35.99], [-0.29, 0.08, 35.48], [-0.99, 2.39, 34.89], [-2.89, 3.73, 34.9], [-3.45, 1.38, 34.07], [-5.05, 3.63, 33.94], [-1.16, 0.15, 33.13], [-5.62, 1.49, 33.11], [-1.87, 2.33, 32.54], [-3.47, 0.08, 32.03], [-4.17, 2.39, 31.44], [-6.07, 3.73, 31.45], [-0.28, 1.37, 30.61], [-1.87, 3.62, 30.52], [-4.36, 0.12, 29.75], [-2.45, 1.49, 29.66], [-5.02, 2.37, 29.04], [-0.19, 0.13, 28.48], [-0.93, 2.45, 28.03], [-2.92, 3.69, 28.08], [-3.45, 1.4, 27.38], [-5.03, 3.64, 26.87], [-1.24, 0.14, 26.23], [-5.33, 1.49, 25.95], [-2.08, 2.45, 25.82]], "largest_force_eV_per_A": 0.045}, "notes_on_the_results": {"warnings": ["Alone, the slab of RuSi has states deep in its gap, as a face that isn't fully reconstructed does. Its bare levels, the dipole and the work may therefore be far from a real surface's, and so may the line-up where the crystals hardly bond.", "The joined cell has next to no gap in r²SCAN, so the offsets depend on how the states there are filled."]}, "run_times": ["structure search with the learned potential PET-MAD and D3 (104 atoms): 170 s on 16 vCPUs (Intel Xeon).", "r²SCAN+rVV10 potentials and edges of a bulk crystal in our DFT code, 2 runs (2 to 8 atoms): 6 s each on 16 vCPUs (AMD EPYC).", "HSE06 band edges of a bulk crystal in our DFT code, 2 runs (2 to 8 atoms): 4 to 9 s each on 16 vCPUs (AMD EPYC).", "r²SCAN+rVV10 relaxation of a slab in our DFT code, 3 runs (48 to 104 atoms): 57 to 355 s each on 16 vCPUs (AMD EPYC).", "r²SCAN+rVV10 single point of a slab in our DFT code, 3 runs (48 to 104 atoms): 27 to 154 s each on 16 vCPUs (AMD EPYC, Intel Xeon)."]}